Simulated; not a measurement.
{"formula": "Cs2CuCrSe4", "space_group": "Fddd", "property": "Bader charges", "method": {"name": "r²SCAN+rVV10, with Bader's analysis of the density", "program": "our DFT code", "known_error": "In our tests on over 100 crystals, our DFT code's and VASP's mean charges of an element differed by 0.01 e in the median, and by about 0.3 e at most, in perchlorates, where our DFT code's match a calculation with all the electrons."}, "notes": ["A Bader charge is not an oxidation state: in a salt it's usually smaller, and in an alloy it also counts how the atoms share the space.", "Our own script averages the atoms' charges, and gives any maximum of the density on a bond between two like atoms of a non-metal or metalloid to those atoms.", "Electrons between the atoms, as in an electride, count as an atom's unless the density has a maximum there.", "The remaining notes are on the crystal's structure and ground state.", "Without a U, r²SCAN+rVV10 can turn an insulating sulfide or selenide with moments into a metal, as r²SCAN did GaV₄S₈ in our tests, though most such metals had no gap in HSE06 either.", "r²SCAN+rVV10 can give a metal moments that are too large, or that the real one lacks, and can choose the wrong order."], "structure": {"origin_choice": 2, "cell": {"a": 5.72, "b": 14.055, "c": 24.839}, "sites": [["Cs", "16g", 0.125, 0.125, 0.446], ["Cu", "8a", 0.125, 0.125, 0.125], ["Cr", "8b", 0.125, 0.125, 0.625], ["Se", "32h", 0.1101, 0.2826, 0.9278]], "relaxed_in": "r²SCAN+rVV10", "starting_structure": "a guess, made by putting other elements into another crystal's structure, and relaxing or resizing it with learned potentials"}, "values": {"mean_charges_e": {"Cs": 0.8, "Cu": 0.43, "Cr": 1.16, "Se": -0.8}, "mean_basin_volumes_Å3": {"Cs": 37.8, "Cu": 14.4, "Cr": 11.2, "Se": 37.1}}, "ground_state": {"method": "r²SCAN+rVV10", "program": "our DFT code", "energy_above_hull_meV_per_atom": 44, "magnetic_order": "ferromagnetic"}, "run_times": {"this_property": ["Our DFT code, r²SCAN+rVV10 single point with Bader charges (16 atoms, 225 k-points, spin-polarised): 2.5 min on 16 vCPUs (Intel Xeon)."]}}